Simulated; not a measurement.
{"film": "amorphous In–Ga oxide (In:Ga = 3:1)", "defect": "one H in an oxygen vacancy", "series": "Single H atoms in oxygen vacancies in amorphous In–Ga oxide (In:Ga = 3:1), from site to site", "method": "Plane-wave PAW DFT in our DFT code, at the one k-point (¼, ¼, ¼) and at the film's own fixed lattice. r²SCAN found the structures, with the middle of a smooth cutoff at 330 eV in the searches and then at 540 eV. HSE06, DD-PBE0 and HISS are single points at those structures, at 510 eV. DD-PBE0 has 1/ε∞ = 0.255 of exact exchange, by the film's calculated ε∞, and HISS is a double range-separated hybrid. An even number of electrons was relaxed without spin, and then tested for a lower magnetic state in r²SCAN, but in the hybrids only at saddles with a narrow gap. \"HSE06, relaxed\" is no single point, but has each structure converged again in HSE06. At each charge DFT relaxed starting structures about the site, and for a full shell that stayed there a learned potential proposed more. The lowest form at the site was taken, which needn't be the lowest in the cell. Where hops were searched, it then settled, step by step, into any lower minimum that it reaches with its electrons kept, either over less than 0.2 eV or, if that minimum is no hop away, by a way no higher than its lowest hop. Values are for the settled form unless they say otherwise. Only forms with the H on metal were searched, and a hydroxyl beside trapped electrons may lie lower. Further electrons count as the defect's if a metal within 4.2 Å of the H has a good share of them, so their trap may be a new bond beside it. Some starts at −1 moved metals or an O by 1 to 3 Å to make room for one, and how fast such a form arises is unknown. The learned potential followed up only the first round of those starts, and only where that gave a new or lower form. A hop moves an O or H by over 1.5 Å to another site, or changes what an H is bonded to. It keeps any trapped electrons at every minimum and saddle on its way, and in r²SCAN has a barrier back of at least 0.15 eV. Its barrier is r²SCAN's highest saddle over the start, with no zero-point energy or correction for images. Where it has several, those within 0.1 eV of that one were tested too, and some lower ones, as where its prefactor is large. Its rate adds the waiting time over any of them that lengthens the wait by a quarter or more in some method. An untested one may still be the slowest. A rate is along that one way, and counts no time in any minimum but the start. A hop's end may fall further. A single hop may be undone, so these aren't the activation energies of diffusion. Climbing-image nudged elastic bands (NEBs) ran towards the likeliest neighbouring minima. A saddle was sought at each hump, and any that converged was relaxed down both sides, until saddles, or NEBs with no hump, joined the two ends, or a few rounds had run. The lowest hops found are given, with each sort of end in turn. Rates are from harmonic transition-state theory with quantum modes and no thermal expansion, times Skodje and Truhlar's tunnelling factor for a parabolic barrier. A prefactor is one saddle's rate divided by exp(−barrier/kT), so it includes the zero-point energy, which the barrier leaves out. Every method's rate has r²SCAN's prefactor, in which any other mode within 15 cm⁻¹ of zero counts as 15. The modes are the whole cell's, at the lower cutoff. Structures and charges are r²SCAN's. In, Ga and Zn count as bonded to O within 2.65, 2.35 and 2.5 Å, and to H within 2.45, 2.2 and 2.25. A bond to O is broken or made if it passes that by 0.15 Å on both sides. Coordinates are in Å from the O, the vacant site, the H or the middle of two H.", "film's_making": "The film is modelled by 8 cubic, periodic and stoichiometric cells of 180 atoms, with no surface and no hydrogen of their own. A learned potential cooled each from a melt, at 10 K/ps from 1,900 to 700 K, at no pressure. r²SCAN relaxed the cells to zero pressure, though a cube keeps a shear stress of about 1 GPa, and aged them: it put a vacancy (neutral, and +2) or a proton at each O, or a hydride beside each metal atom, relaxed, undid that and relaxed again, and kept any form that was over 0.04 eV lower with no O–O or metal–metal bond. A wider search can still find lower ones. A sputtered or ALD film isn't made so, and its structure may differ.", "known_errors": "At 34 sites r²SCAN's search was repeated with twice the effort and another seed. Of their 50 lowest barriers, 37 stayed within 0.05 eV. The rest moved by a median of 24%, and three several-fold, mostly as the defect began in another form. At the full cutoff and with opposite finite differences, 12 hops' r²SCAN prefactors moved by 0.08 of a decade (root mean square; 20%), but the harmonic approximation itself wasn't tested. Converged again in cells eight times as large, in r²SCAN at the lower cutoff, 61 barriers moved by 0.10 eV (root mean square; 12% of their mean), and most where the defect rearranges the film widely. Nine more had saddles whose filled level lay over r²SCAN's conduction edge or within 0.3 eV of it, and at least four of those ionised. Even with their electrons kept at the defect, the nine fell by 25% on average (17% in HSE06 at those structures), and two by over 75%. At the same structures, 31 r²SCAN barriers differed in VASP by 0.05 eV (root mean square; 6%). Against the RPA at the same structures, 36 barriers of defects with H were on average 12% lower in r²SCAN, and 7 to 8% in HSE06 and DD-PBE0, while HISS's scattered by 12%. For 24 of bare vacancies, the root mean square difference was 5% in HSE06 and DD-PBE0, 10% in r²SCAN and 14% in HISS.", "lab_check": "We found no measured barrier or rate that is known to be this defect's, so these values are unchecked. Models of films' anneals and transistors' drift that were built on like calculations have missed their tests against measurements.", "cell": {"atoms": "In54 Ga18 O108", "side_Å": 13.27, "film's_density_g/cm³": 6.51}, "site": "cell 1, site 102 (In2Ga2), an O that was chosen at random, apart from its cell's others", "charges": [{"charge": "+1", "start": {"vacant_O_site_in_the_perfect_film": {"its_metals_(and_how_many_O_each_has)": "Ga at 1.89 Å (4 O), Ga at 1.98 Å (5 O), In at 2.15 Å (6 O), In at 2.45 Å (6 O)", "Bader_charge_e": -1.32, "electron's_potential_energy_over_the_mean_at_O_eV": -0.24}, "hydrogen_is": "H on metal", "hydrogen": [{"nearest_O_Å": 2.496, "its_metals": "Ga at 1.70 Å (5 O), In at 2.22 Å (5 O), In at 2.32 Å (6 O)", "Bader_charge_e": -0.49}]}, "search": "56 relaxations at neighbouring places, 30 NEBs and 43 saddles", "ionising": "It can give electrons to the conduction band, as it becomes a hydroxyl. In r²SCAN the lowest such way found has its top 1.22 eV over the start. That is only an upper bound, and has no rate, since the band lies well over its true edge at this k-point. That way is lower than any hop that was found at this charge, so in r²SCAN it would probably ionise first.", "hops": [{"hop": "from H on metal to a hydroxyl", "saddles_on_the_way": 4, "H_moves_Å": [2.74], "film's_change": {"furthest_move": "O by 1.44 Å", "move_over_0.5_Å": "7 O, 1 In and 1 Ga", "bonds_broken": "4 In–O and 3 Ga–O", "bonds_made": "6 In–O"}, "saddle": {"its_unstable_mode_moves_most": "H", "hydrogen": [{"nearest_O_Å": 1.396, "next_O_Å": 2.61, "between_those_O_Å": 2.91, "nearest_O's_metals": "Ga at 1.90 Å (4 O), In at 2.21 Å (5 O), In at 2.40 Å (5 O)", "its_metals": "Ga at 1.85 Å (3 O), In at 2.45 Å (5 O)", "Bader_charge_e": -0.04}], "atoms_within_3.5_Å_of_the_moving_H_xyz": "H 0.00 0.00 0.00; O 0.92 0.98 -0.37; Ga 0.22 -1.46 1.12; In -2.41 -0.38 -0.23; In -0.09 1.03 -2.34; Ga 2.60 0.18 -0.02; O 2.04 -1.52 0.60; O -1.88 1.48 -1.32; O 0.43 -0.45 2.67; O -2.56 0.87 1.41; In -1.52 2.59 0.62; O -0.63 -0.81 -3.21; O -0.60 -2.99 1.63; Ga -1.00 -2.39 -2.34; O -0.65 2.34 2.52", "imaginary_wavenumber_cm⁻¹": 1338}, "end": {"hydrogen_is": "a hydroxyl", "hydrogen": [{"nearest_O_Å": 0.983, "next_O_Å": 2.11, "between_those_O_Å": 3.01, "nearest_O's_metals": "Ga at 1.94 Å (4 O), In at 2.31 Å (5 O), In at 2.43 Å (5 O)", "Bader_charge_e": 0.59}], "trapped_electrons": {"of_the_highest_filled_level": "Ga with 3 O has 18% (and gains 0.60 e), In with 5 O has 17% (and gains 0.52 e)", "closest_of_those_metals": "Ga–In at 2.88 Å, against 3.38 in the perfect film"}}, "end_over_the_start_eV": {"r²SCAN": 0.55, "HSE06": 0.47, "DD-PBE0": 0.47, "HISS": 0.43}, "barrier_eV": {"r²SCAN": 1.32, "HSE06": 1.35, "DD-PBE0": 1.36, "HISS": 1.39}, "barrier's_range_across_methods": {"eV": 0.07, "percent_of_their_mean": 5}, "zero-point_change_eV": -0.02, "rates": {"100 °C": {"prefactor_THz": 220.0, "log10_of_the_rate_per_second": {"r²SCAN": -3.5, "HSE06": -4.0, "DD-PBE0": -4.0, "HISS": -4.4}, "range_in_decades": 0.9, "H's_rate_over_D's": 4.5}, "250 °C": {"prefactor_THz": 83.0, "log10_of_the_rate_per_second": {"r²SCAN": 1.2, "HSE06": 0.9, "DD-PBE0": 0.8, "HISS": 0.5}, "range_in_decades": 0.6, "H's_rate_over_D's": 2.3}, "400 °C": {"prefactor_THz": 61.0, "log10_of_the_rate_per_second": {"r²SCAN": 3.9, "HSE06": 3.6, "DD-PBE0": 3.6, "HISS": 3.4}, "range_in_decades": 0.5, "H's_rate_over_D's": 1.8}}}, {"hop": "from H on metal to a hydroxyl", "saddles_on_the_way": 4, "H_moves_Å": [2.2], "film's_change": {"furthest_move": "O by 1.32 Å", "move_over_0.5_Å": "6 O, 2 In and 2 Ga", "bonds_broken": "4 In–O and 3 Ga–O", "bonds_made": "6 In–O"}, "saddle": {"its_unstable_mode_moves_most": "H", "hydrogen": [{"nearest_O_Å": 1.426, "next_O_Å": 2.42, "between_those_O_Å": 2.82, "nearest_O's_metals": "Ga at 1.85 Å (4 O), In at 2.20 Å (6 O), In at 2.45 Å (6 O)", "its_metals": "Ga at 1.82 Å (3 O), In at 2.25 Å (5 O)", "Bader_charge_e": -0.08}], "atoms_within_3.5_Å_of_the_moving_H_xyz": "H 0.00 0.00 0.00; O -0.16 -1.27 -0.62; Ga 1.06 0.49 1.39; In -1.55 1.64 -0.01; Ga -0.29 -0.34 -2.22; O 0.40 -1.06 2.14; O -2.00 0.23 -1.63; O -2.53 0.06 1.25; In 0.40 -2.79 0.88; In -2.58 -1.48 -0.25; O 2.85 0.53 0.81; O 2.48 -0.80 -1.77; O 0.24 1.22 -3.03; In -1.62 -1.05 2.83; O 1.28 1.67 2.78", "imaginary_wavenumber_cm⁻¹": 1312}, "end": {"hydrogen_is": "a hydroxyl", "hydrogen": [{"nearest_O_Å": 0.989, "next_O_Å": 1.74, "between_those_O_Å": 2.61, "nearest_O's_metals": "Ga at 1.90 Å (4 O), In at 2.32 Å (6 O), In at 2.63 Å (6 O)", "Bader_charge_e": 0.58}], "trapped_electrons": {"of_the_highest_filled_level": "Ga with 3 O has 18% (and gains 0.59 e), In with 5 O has 17% (and gains 0.52 e)", "closest_of_those_metals": "Ga–In at 2.86 Å, against 3.38 in the perfect film"}}, "end_over_the_start_eV": {"r²SCAN": 0.5, "HSE06": 0.46, "DD-PBE0": 0.46, "HISS": 0.5}, "barrier_eV": {"r²SCAN": 1.47, "HSE06": 1.52, "DD-PBE0": 1.53, "HISS": 1.58}, "barrier's_range_across_methods": {"eV": 0.11, "percent_of_their_mean": 7}, "zero-point_change_eV": -0.01, "rates": {"100 °C": {"prefactor_THz": 69.0, "log10_of_the_rate_per_second": {"r²SCAN": -6.0, "HSE06": -6.7, "DD-PBE0": -6.8, "HISS": -7.4}, "range_in_decades": 1.5, "H's_rate_over_D's": 4.1}, "250 °C": {"prefactor_THz": 29.0, "log10_of_the_rate_per_second": {"r²SCAN": -0.7, "HSE06": -1.2, "DD-PBE0": -1.3, "HISS": -1.7}, "range_in_decades": 1.1, "H's_rate_over_D's": 2.2}, "400 °C": {"prefactor_THz": 22.0, "log10_of_the_rate_per_second": {"r²SCAN": 2.4, "HSE06": 1.9, "DD-PBE0": 1.9, "HISS": 1.5}, "range_in_decades": 0.8, "H's_rate_over_D's": 1.8}}}, {"hop": "from H on metal to a hydroxyl", "saddles_on_the_way": 4, "H_moves_Å": [2.5], "film's_change": {"furthest_move": "O by 1.17 Å", "move_over_0.5_Å": "6 O, 1 Ga and 1 In", "bonds_broken": "4 In–O and 3 Ga–O", "bonds_made": "6 In–O"}, "saddle": {"its_unstable_mode_moves_most": "H", "hydrogen": [{"nearest_O_Å": 1.418, "next_O_Å": 2.46, "between_those_O_Å": 2.95, "nearest_O's_metals": "Ga at 1.92 Å (3 O), In at 2.18 Å (6 O), In at 2.21 Å (6 O)", "its_metals": "Ga at 1.71 Å (3 O), In at 2.13 Å (5 O)", "Bader_charge_e": -0.09}], "atoms_within_3.5_Å_of_the_moving_H_xyz": "H 0.00 0.00 0.00; O 0.41 -0.93 0.99; Ga 1.46 0.63 0.64; In -1.34 1.51 -0.68; O -2.39 -0.09 0.57; O 0.19 -1.97 -1.70; In -1.45 -1.15 2.12; O -1.74 -0.03 -2.21; Ga 0.02 -0.49 -2.78; In 0.59 -2.96 0.13; O 1.56 1.54 2.20; In -2.47 -1.67 -0.91; O 3.19 0.48 0.10; O -1.46 2.78 0.97; O -1.56 -2.87 0.62", "imaginary_wavenumber_cm⁻¹": 1394}, "end": {"hydrogen_is": "a hydroxyl", "hydrogen": [{"nearest_O_Å": 0.993, "next_O_Å": 1.69, "between_those_O_Å": 2.62, "nearest_O's_metals": "Ga at 2.00 Å (3 O), In at 2.23 Å (6 O), In at 2.43 Å (6 O)", "Bader_charge_e": 0.58}], "trapped_electrons": {"of_the_highest_filled_level": "Ga with 3 O has 21% (and gains 0.68 e), In with 5 O has 15% (and gains 0.43 e)", "closest_of_those_metals": "Ga–In at 2.83 Å, against 3.38 in the perfect film"}}, "end_over_the_start_eV": {"r²SCAN": 0.44, "HSE06": 0.41, "DD-PBE0": 0.41, "HISS": 0.48}, "barrier_eV": {"r²SCAN": 1.81, "HSE06": 1.83, "DD-PBE0": 1.84, "HISS": 1.87}, "barrier's_range_across_methods": {"eV": 0.06, "percent_of_their_mean": 3}, "zero-point_change_eV": -0.01, "rates": {"100 °C": {"prefactor_THz": 110.0, "log10_of_the_rate_per_second": {"r²SCAN": -10.4, "HSE06": -10.7, "DD-PBE0": -10.8, "HISS": -11.2}, "range_in_decades": 0.8, "H's_rate_over_D's": 4.8}, "250 °C": {"prefactor_THz": 41.0, "log10_of_the_rate_per_second": {"r²SCAN": -3.8, "HSE06": -4.0, "DD-PBE0": -4.1, "HISS": -4.4}, "range_in_decades": 0.5, "H's_rate_over_D's": 2.2}, "400 °C": {"prefactor_THz": 32.0, "log10_of_the_rate_per_second": {"r²SCAN": -0.1, "HSE06": -0.2, "DD-PBE0": -0.3, "HISS": -0.5}, "range_in_decades": 0.4, "H's_rate_over_D's": 1.8}}}], "notes": ["The search ended while the defect was still finding lower forms, so few of this one's hops were tried.", "At the start, relaxing in HSE06 led to another structure, with a move of 0.6 Å, so that has no value."]}], "note_on_the_runs": "A run of rough relaxations has up to four, with the time of all and the steps of the longest.", "run_times": ["rough r²SCAN relaxations of a search, in our DFT code, 9 runs (180 atoms): 229 to 685 s each on 8 vCPUs (AMD EPYC).", "rough r²SCAN bands, with their saddles and descents, in our DFT code, 30 runs (180 atoms): 318 to 2,909 s each on 8 vCPUs (AMD EPYC, AMD EPYC 9755).", "rough r²SCAN relaxations of a search, in our DFT code, 9 runs (180 atoms): 455 to 1,438 s each on 4 vCPUs (AMD EPYC, AMD EPYC 9755).", "r²SCAN saddle search and single point, in our DFT code, 4 runs (180 atoms): 296 to 719 s each on 8 vCPUs (AMD EPYC, AMD EPYC 9755).", "single points in HSE06, DD-PBE0, HISS, with the search for lower states, in our DFT code (180 atoms): 40 s on one H100.", "HSE06 saddle search and single point, in our DFT code (180 atoms): 33 s on one H100.", "r²SCAN relaxation and single point, in our DFT code, 3 runs (180 atoms): 191 to 366 s each on 8 vCPUs (AMD EPYC).", "single points in HSE06, DD-PBE0, HISS, with the search for lower states, in our DFT code, 5 runs (180 atoms): 39 to 81 s each on one H200.", "HSE06 relaxation and single point, in our DFT code, 3 runs (180 atoms): 22 to 29 s each on one H200.", "the whole cell's rough r²SCAN force constants, by finite differences, in our DFT code, 2 runs (180 atoms): 200 to 201 s each on one H100.", "HSE06 saddle search and single point, in our DFT code, 2 runs (180 atoms): 30 to 31 s each on one H200.", "the whole cell's rough r²SCAN force constants, by finite differences, in our DFT code, 2 runs (180 atoms): 183 to 197 s each on one H200."]}